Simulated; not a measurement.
{"title": "Electromigration barriers: the Al interstitial in Zr3Al", "crystal": {"formula": "Zr3Al", "structure": "L12", "space group": "Pm-3m (221)", "r²SCAN conventional cell's edges in Å, and its angles": [4.377, 4.377, 4.377, 90.0, 90.0, 90.0]}, "method": "Plane-wave PAW DFT in our DFT code, in a periodic cell of 108 sites, at the perfect crystal's lattice at 0 K, with no spin–orbit coupling or zero-point energy. The learned potential PET-MAD proposed the starting structures, and gives none of the values. Structures and vibrations are r²SCAN's, without spin, with 0.25 eV of Gaussian smearing and k-points about 0.24 Å⁻¹ apart. Energies are single points on an interpolated mesh that is three times as fine, extrapolated from 0.15 eV of smearing to none, each with a search for lower electronic and magnetic states at 0.34 Å⁻¹. PBEsol and RPBE take those structures, scaled to their own volumes of the crystal. The smooth cutoff's middle is 360 eV in r²SCAN and 360 eV in the others. Each energy is corrected to zero pressure, by r²SCAN's stress and bulk modulus. The vibrations of the saddle of hop 1 were run separately, in 2 minutes on an H100, and aren't among its listed runs.", "lab_check": "This method missed its lab check. The main method differed from the measured values of 12 energies of vacancies' formation and migration by 12% on average; 5 elements' activation energies of self-diffusion by 3% on average; 5 elements' diffusion coefficients at high temperatures by a factor of 6.9 on average (all too low); 7 tracers' activation energies in compounds by 27% on average (5 too high); and 4 tracers' diffusion coefficients in compounds by a factor of 110 on average (all too low). Those are in Al, Co, Cu, Mo, MoSi2, Ni2Si, Ni3Al, NiAl, TiAl and W, and we found no firm value for Ru, Rh or Ir. Only the compounds' tracers were outside our limits. Compounds were taken as exactly stoichiometric, though a slight excess of one element can move their energies by more than these misses.", "our_tests": "In r²SCAN, in five or six crystals of high symmetry, cells of over twice the size moved 24 single defects' formation energies by 2% on average (0.13 eV at most), and 10 vacancies' barriers by 2% (0.08 eV). One of those cells' 9 searches for an interstitial missed its lowest form, by 0.2 eV. Denser k-points moved such energies by under 1% on average, and prefactors by up to threefold. A second search, on another potential, repeated 20 of 20 defects' barriers, and VASP's single points differed on 13 by under 1% on average (0.04 eV at most). A search can still miss a lower form or route. ", "about": "As this defect travels it carries 1 Al atom with it. A migration barrier is the highest saddle of the lowest route found on which the defect advances without end, over the lowest form that has the same atoms, which needn't lie on that route. How much it carries depends on its number too, so the activation energy adds its formation energy, with atoms taken from or given to the bulk. That is an effective energy at 300 °C, with the chemical potentials that the bulk's single defects set at the exact composition. Rates are from classical harmonic transition-state theory, with the forms in equilibrium with each other, and are poor for barriers under about 0.15 eV. All methods use r²SCAN's vibrations of all the free atoms, in which any mode under 1.0 THz counts as that, but for a saddle's unstable one. Diffusion is that of a walk on the listed hops. A hop with no prefactor of its own takes that of r²SCAN's limiting one, and a form with no vibrations of its own takes the entropy of r²SCAN's lowest. The walk's count of parallel paths can be threefold off. The temperatures stand for a working chip, an accelerated test and the hottest step in making its wiring, at zero pressure. The current's force isn't calculated here. Lengths are in Å, volumes in Å³, charges in e and moments in μB. Bader charges are rough, and are left out where the program found their basins unstable.", "search": {"about": "The potential tried the extra atom's hops, alone and in exchange with a neighbour. The defect could have at most two further misplaced atoms or empty sites, within about 5 Å. It sought no saddle over 7 eV. r²SCAN screened the likely hops by single points, and refined the lowest routes by climbing-image elastic bands.", "on the potential": {"forms": 3, "elastic bands": 49}, "in r²SCAN": {"single points": 7, "relaxations": 3, "elastic bands": 3}}, "effective formation energy of its lowest form, eV": {"r²SCAN": 3.84, "PBEsol": 4.03, "RPBE": 3.68, "spread": "0.35 eV, or 9% of their mean size"}, "supercell": [[13.1323, 0.0, 0.0], [0.0, 13.1323, 0.0], [0.0, 0.0, 13.1323]], "perfect crystal, in r²SCAN": {"Al": {"mean Bader charge": -1.25, "mean Bader volume": 24.4}, "Zr": {"mean Bader charge": 0.42, "mean Bader volume": 19.8}}, "forms, with energies over each method's lowest": [{"form": 1, "energy, eV": {"r²SCAN": 0.0, "PBEsol": 0.0, "RPBE": 0.0}, "in r²SCAN": {"parts": [{"part": "Al interstitial", "neighbours": {"Al": "1 at 2.40, 1 at 2.61", "Zr": "4 at 2.62"}, "Bader charge": -1.58, "Bader volume": 22.8}], "other atoms far off any site, with that distance": [["Al", 0.66]], "structure": {"elements, in order": "Al28Zr81", "positions": [[-0.0186, -0.0001, 4.3931], [-0.0185, -0.0001, 8.7389], [-0.0186, 4.3932, 0.0], [-0.0105, 4.3637, 4.3637], [-0.0105, 4.3637, 8.7685], [-0.0186, 8.739, 0.0], [-0.0105, 8.7685, 4.3637], [-0.0105, 8.7685, 8.7685], [4.3478, -0.0001, -0.0003], [4.4519, -0.0001, 4.4502], [4.4521, -0.0001, 8.6818], [4.452, 4.4503, 0.0], [4.3894, 4.3945, 4.3945], [4.3894, 4.3945, 8.7377], [4.452, 8.6818, 0.0], [4.3894, 8.7377, 4.3945], [4.3894, 8.7377, 8.7377], [8.718, -0.0001, -0.0001], [8.7304, -0.0001, 4.3985], [8.7304, -0.0001, 8.7336], [8.7304, 4.3985, 0.0], [8.7699, 4.3857, 4.3857], [8.7699, 4.3857, 8.7465], [8.7304, 8.7336, 0.0], [8.7699, 8.7465, 4.3857], [8.7699, 8.7465, 8.7466], [1.7388, -0.0002, -0.0003], [-0.658, -0.0001, -0.0002], [0.0738, 2.0867, 2.0866], [2.3107, 2.5552, -0.0003], [2.3107, -0.0001, 2.5551], [-0.0351, 2.1865, 6.5662], [2.1833, 2.2314, 4.4374], [2.2099, -0.0001, 6.5661], [0.0737, 2.0866, 11.0455], [2.1834, 2.2316, 8.6948], [2.3108, -0.0001, 10.5766], [-0.0351, 6.5661, 2.1866], [2.2099, 6.5661, 0.0001], [2.1834, 4.4373, 2.2316], [0.0045, 6.5661, 6.5661], [2.1706, 6.5662, 4.3847], [2.1706, 4.3847, 6.5662], [-0.0352, 6.5661, 10.9458], [2.1706, 6.5661, 8.7477], [2.1833, 4.4374, 10.9007], [0.0737, 11.0454, 2.0866], [2.3107, 10.5767, -0.0002], [2.1834, 8.6949, 2.2316], [-0.0351, 10.9457, 6.5661], [2.1833, 10.9008, 4.4373], [2.1706, 8.7476, 6.5662], [0.0738, 11.0456, 11.0455], [2.1834, 10.9005, 8.6948], [2.1833, 8.6947, 10.9007], [4.3714, 2.2341, 2.2341], [6.5362, 2.1868, -0.0001], [6.5362, 0.0, 2.1868], [4.4167, 2.2147, 6.5662], [6.5778, 2.2137, 4.3922], [6.5853, 0.0, 6.566], [4.3715, 2.2342, 10.8979], [6.5778, 2.2135, 8.7399], [6.5362, -0.0001, 10.9453], [4.4167, 6.5661, 2.2147], [6.5853, 6.5661, -0.0001], [6.5777, 4.3922, 2.2136], [4.3664, 6.5661, 6.5661], [6.5874, 6.5661, 4.3979], [6.5874, 4.3979, 6.5661], [4.4167, 6.5661, 10.9175], [6.5874, 6.5661, 8.7344], [6.5778, 4.3922, 10.9186], [4.3715, 10.898, 2.2341], [6.5362, 10.9454, -0.0001], [6.5778, 8.7399, 2.2136], [4.4167, 10.9175, 6.5662], [6.5778, 10.9185, 4.3922], [6.5874, 8.7343, 6.5661], [4.3715, 10.898, 10.898], [6.5777, 10.9187, 8.7399], [6.5778, 8.74, 10.9186], [8.7095, 2.1968, 2.1968], [10.8291, 2.2714, 0.0], [10.8291, 0.0, 2.2713], [8.7687, 2.203, 6.566], [10.9488, 2.193, 4.3609], [10.9281, -0.0001, 6.566], [8.7095, 2.1968, 10.9355], [10.9487, 2.1929, 8.7712], [10.8291, -0.0001, 10.8607], [8.7687, 6.5661, 2.203], [10.9281, 6.5661, 0.0], [10.9488, 4.3609, 2.193], [8.7823, 6.5661, 6.5662], [10.9537, 6.5661, 4.3791], [10.9537, 4.3791, 6.5661], [8.7687, 6.5661, 10.9292], [10.9538, 6.5661, 8.7532], [10.9487, 4.3609, 10.9393], [8.7095, 10.9355, 2.1968], [10.829, 10.8608, 0.0], [10.9487, 8.7713, 2.193], [8.7687, 10.9292, 6.566], [10.9488, 10.9392, 4.3609], [10.9537, 8.7531, 6.5661], [8.7095, 10.9354, 10.9354], [10.9487, 10.9393, 8.7713], [10.9487, 8.7713, 10.9393]]}}}], "hops, with energies likewise": [{"hop": 1, "from form": 1, "to form": 1, "moves": ["Al goes 0.9 Å along about ⟨100⟩", "Al goes 0.69 Å along about ⟨100⟩", "Al goes 0.69 Å along about ⟨100⟩"], "saddle, eV": {"r²SCAN": 0.01, "PBEsol": 0.02, "RPBE": 0.02}, "r²SCAN Vineyard prefactor from form 1, THz": 0.86}, {"hop": 2, "from form": 1, "to form": 1, "moves": ["Al goes 1.08 Å along about ⟨100⟩, from Al's site to off the sites", "Al goes 1.08 Å along about ⟨100⟩, from off the sites to Al's site"], "saddle, eV": {"r²SCAN": 0.13, "PBEsol": 0.07, "RPBE": 0.1}, "r²SCAN Vineyard prefactor from form 1, THz": 2.8}], "directions": {"in any direction": {"the hops in one period of r²SCAN's route, each in some orientation and sense": [2, 1], "limiting hop": {"r²SCAN": 2, "PBEsol": 2, "RPBE": 2}, "migration barrier, eV": {"r²SCAN": 0.13, "PBEsol": 0.07, "RPBE": 0.1, "spread": "0.06 eV, or 55% of their mean size"}, "activation energy, with its formation, eV": {"r²SCAN": 3.97, "PBEsol": 4.11, "RPBE": 3.78, "spread": "0.33 eV, or 8% of their mean size"}, "r²SCAN migration volume": -0.2, "rates": {"r²SCAN unstable mode, i THz": 1.7, "r²SCAN Vineyard prefactor from form 1, in the fixed cell, THz": 2.8, "prefactor with thermal expansion, as used, THz": 2.7, "log10 of the passages over one such saddle each way, per second, over the number of defects in the lowest form": {"100 °C": {"r²SCAN": 10.7, "PBEsol": 11.4, "RPBE": 11.1, "spread": 0.7}, "300 °C": {"r²SCAN": 11.3, "PBEsol": 11.8, "RPBE": 11.6, "spread": 0.5}, "400 °C": {"r²SCAN": 11.5, "PBEsol": 11.9, "RPBE": 11.7, "spread": 0.4}}}, "log10 of the defect's own diffusion coefficient at 300 °C, in cm²/s": {"r²SCAN": -4.3, "PBEsol": -4.0, "RPBE": -4.1}, "limiting saddle, in r²SCAN": {"moving atoms": [{"element": "Al", "off the straight line": 0.0, "neighbours": {"Al": "1 at 2.42, 1 at 3.08", "Zr": "4 at 2.69, 4 at 3.12"}}, {"element": "Al", "off the straight line": 0.0, "neighbours": {"Al": "1 at 2.42, 1 at 3.08", "Zr": "4 at 2.69, 4 at 3.12"}}], "structure": {"elements, in order": "Al28Zr81", "positions": [[0.0, 0.0, 4.3901], [0.0, 0.0, 8.7422], [0.0, 4.3901, 0.0], [0.0, 4.3619, 4.3619], [0.0, 4.3619, 8.7704], [0.0, 8.7422, 0.0], [0.0, 8.7704, 4.3619], [0.0, 8.7704, 8.7704], [4.288, 0.0, 0.0], [4.4365, 0.0, 4.4332], [4.4365, 0.0, 8.6991], [4.4365, 4.4332, 0.0], [4.3735, 4.3926, 4.3926], [4.3735, 4.3926, 8.7397], [4.4365, 8.6991, 0.0], [4.3735, 8.7397, 4.3926], [4.3735, 8.7397, 8.7397], [8.8443, 0.0, 0.0], [8.6958, 0.0, 4.4332], [8.6958, 0.0, 8.6991], [8.6958, 4.4332, 0.0], [8.7588, 4.3926, 4.3926], [8.7588, 4.3926, 8.7397], [8.6958, 8.6991, 0.0], [8.7588, 8.7397, 4.3926], [8.7588, 8.7397, 8.7397], [1.208, 0.0, 0.0], [-1.2085, 0.0, 0.0], [0.0, 2.035, 2.035], [2.3321, 2.446, 0.0], [2.332, 0.0, 2.446], [0.0, 2.1883, 6.5661], [2.1807, 2.209, 4.3986], [2.211, 0.0, 6.5662], [-0.0001, 2.035, 11.0974], [2.1807, 2.209, 8.7337], [2.3321, 0.0, 10.6863], [0.0, 6.5661, 2.1883], [2.211, 6.5662, 0.0], [2.1807, 4.3986, 2.209], [0.0, 6.5662, 6.5661], [2.169, 6.5662, 4.3792], [2.169, 4.3792, 6.5661], [0.0, 6.5661, 10.944], [2.169, 6.5662, 8.7531], [2.1807, 4.3986, 10.9233], [-0.0001, 11.0973, 2.035], [2.332, 10.6863, 0.0], [2.1807, 8.7337, 2.209], [0.0, 10.944, 6.5662], [2.1807, 10.9233, 4.3986], [2.169, 8.7531, 6.5661], [0.0, 11.0973, 11.0973], [2.1807, 10.9233, 8.7337], [2.1807, 8.7337, 10.9233], [4.4055, 2.2209, 2.2208], [6.5661, 2.1742, 0.0], [6.5661, 0.0, 2.1743], [4.3907, 2.2136, 6.5662], [6.5662, 2.2168, 4.3955], [6.5662, 0.0, 6.5661], [4.4056, 2.2208, 10.9114], [6.5661, 2.2168, 8.7369], [6.5661, 0.0, 10.9581], [4.3908, 6.5662, 2.2136], [6.5661, 6.5662, 0.0], [6.5661, 4.3954, 2.2168], [4.3489, 6.5662, 6.5661], [6.5661, 6.5662, 4.4037], [6.5661, 4.4037, 6.5662], [4.3907, 6.5662, 10.9187], [6.5662, 6.5662, 8.7286], [6.5661, 4.3955, 10.9155], [4.4055, 10.9114, 2.2208], [6.5661, 10.9581, 0.0], [6.5662, 8.7369, 2.2168], [4.3908, 10.9187, 6.5661], [6.5662, 10.9155, 4.3955], [6.5662, 8.7286, 6.5662], [4.4055, 10.9115, 10.9115], [6.5661, 10.9155, 8.7369], [6.5661, 8.7368, 10.9155], [8.7268, 2.2208, 2.2209], [10.8002, 2.4461, 0.0001], [10.8002, 0.0, 2.446], [8.7416, 2.2136, 6.5661], [10.9516, 2.209, 4.3986], [10.9213, 0.0, 6.5662], [8.7268, 2.2209, 10.9115], [10.9516, 2.2089, 8.7337], [10.8002, 0.0, 10.6862], [8.7416, 6.5662, 2.2136], [10.9213, 6.5662, 0.0], [10.9517, 4.3986, 2.209], [8.7834, 6.5662, 6.5662], [10.9633, 6.5661, 4.3792], [10.9633, 4.3792, 6.5662], [8.7416, 6.5662, 10.9187], [10.9633, 6.5662, 8.7531], [10.9516, 4.3986, 10.9233], [8.7268, 10.9115, 2.2208], [10.8003, 10.6862, 0.0], [10.9517, 8.7337, 2.209], [8.7416, 10.9187, 6.5661], [10.9516, 10.9233, 4.3986], [10.9633, 8.7531, 6.5662], [8.7268, 10.9114, 10.9115], [10.9517, 10.9233, 8.7337], [10.9516, 8.7337, 10.9233]]}}}}, "for reference, copper's vacancy, calculated alike": {"migration barrier, eV": {"r²SCAN": 0.81, "PBEsol": 0.82, "RPBE": 0.69}, "activation energy, with its formation, eV": {"r²SCAN": 1.96, "PBEsol": 2.07, "RPBE": 1.68}}, "run_times": ["r²SCAN relaxation of the crystal, and its stresses in each functional, in our DFT code (4 atoms): 29 s on 16 vCPUs (AMD EPYC).", "r²SCAN relaxation in our DFT code, 3 runs (108 to 109 atoms): 23 to 181 s each on 16 vCPUs (AMD EPYC).", "r²SCAN single point, with a search for lower electronic states, in our DFT code (108 atoms): 267 s on 16 vCPUs (AMD EPYC).", "PBEsol single point, with a search for lower electronic states, in our DFT code (108 atoms): 132 s on 16 vCPUs (AMD EPYC).", "RPBE single point, with a search for lower electronic states, in our DFT code (108 atoms): 151 s on 16 vCPUs (AMD EPYC).", "r²SCAN vibrations in our DFT code, 4 runs (108 to 109 atoms): 10 to 131 s each on one H200.", "search for forms and paths on a learned potential (109 atoms): 306 s on 16 vCPUs (Intel Xeon).", "r²SCAN single points on proposed structures in our DFT code, 2 runs (109 atoms): 51 to 295 s each on 16 vCPUs (AMD EPYC).", "r²SCAN climbing-image elastic band in our DFT code, 3 runs (109 atoms): 20 to 24 s each on one H200.", "r²SCAN relaxation in our DFT code (109 atoms): 10 s on one H200.", "r²SCAN single point, with a search for lower electronic states, in our DFT code, 3 runs (109 atoms): 17 to 18 s each on one H200.", "PBEsol single point, with a search for lower electronic states, in our DFT code, 3 runs (109 atoms): 12 to 16 s each on one H200.", "RPBE single point, with a search for lower electronic states, in our DFT code, 3 runs (109 atoms): 12 to 14 s each on one H200."]}